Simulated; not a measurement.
{"property": "energy of slip along a plane", "host": "RhSi", "host_structure": "B20", "slip": "slip by [1 0 0] on (0 0 1)", "series": ["The slip by [1 0 0] on (0 0 1) in B20 crystals", "Slip in B20 RhSi"], "definition": "It's the generalised stacking-fault energy: the excess over the perfect crystal, for each unit of area, as the crystal above a plane slips on that below. Its highest value is the unstable fault energy, and isn't a dislocation's Peierls barrier. On the straight path the atoms and the cell relax only along the normal. Its second half mirrors its first. On the free path they also relax sideways, at right angles to the vector. No atom relaxes along the vector, and the plane keeps its smallest cell, so a lower route may exist. This slip was chosen for its wide gap and short vector, and needn't be one that the crystal uses. Where the plane has unlike gaps between its layers of atoms, the curve is for one of them, which the structure shows.", "method": "r²SCAN, with plane waves and PAW, in a leaning periodic cell of 40 atoms with no vacuum, and one slip plane in its 23 Å. The learned potential PET-MAD mapped 187 shifts, up to 1.6 Å to either side of the straight path, in each of 2 gaps between atomic planes, and chose the gap. Its lowest route gave the free path's starts. The plane waves faded out smoothly about a cutoff of 450 eV, with Gaussian smearing of 0.2 eV, and energies are taken to zero width. It was relaxed on 7×7×1 k-points, and its energy is on 12×12×2. The DFT code's search for lower electronic states ran on each final structure, on the coarser mesh, and included magnetic ones. PBEsol, RPBE and LDA repeated the highest points as single points on r²SCAN's structures, at 360, 360 and 360 eV. The structures were scaled by 0.998 for PBEsol, 1.012 for RPBE and 0.992 for LDA, which brings the pure host to that functional's own volume. There is no spin–orbit coupling, and no vibration or temperature. Neighbours are listed out to 3.03 Å, or to 1.22 times the nearest one's distance if that is more.", "known_errors": "The energy of slip hasn't been checked against measurements. Cells half as long again moved six curves' tops by 0.3% on average. A search on a wider grid, with about four times the points, found no lower unbroken path for any of 20 curves drawn at random.", "geometry_r2SCAN": {"vector_in_the_printed_cells_ang": [-4.683, 0.0, 0.0], "its_length_ang": 4.683, "gap_between_the_atomic_planes_ang": 1.429}, "straight_path": {"highest_energy_mJ_per_m2": {"r2SCAN": 1724, "PBEsol": 1861, "RPBE": 1533, "LDA": 1883}, "agreement": "The methods agree on the sign. They span 350, or 20% of their mean size.", "its_share_of_the_vector": 0.31, "steepest_slope_r2SCAN_GPa": 21.12, "curve_r2SCAN": {"share_of_the_vector": [0.062, 0.125, 0.188, 0.25, 0.312, 0.375, 0.438, 0.5], "energy_mJ_per_m2": [235, 790, 1363, 1677, 1724, 1691, 1655, 1642], "restoring_stress_GPa": [14.94, 20.99, 15.85, 4.77, -0.66, -1.46, -0.96, 0.0], "expansion_along_the_normal_ang": [0.03, 0.12, 0.29, 0.53, 0.69, 0.76, 0.79, 0.8], "shortest_distance_across_the_plane_ang": ["Si–Rh 2.41", "Si–Rh 2.40", "Si–Rh 2.47", "Si–Si 2.54", "Si–Si 2.54", "Si–Si 2.50", "Si–Si 2.47", "Si–Si 2.47"]}, "at_the_highest_point_r2SCAN": {"on_the_coarser_mesh_mJ_per_m2": 1733, "nearest_inequivalent_atoms": [{"element": "Si", "height_ang": -1.91, "neighbours_ang": "1 Rh at 2.438, 2 Rh at 2.485, 1 Rh at 2.531, 1 Rh at 2.556, 1 Rh at 2.579, 2 Si at 2.888, 2 Si at 2.913, 1 Si at 2.927", "bader_charge_e": 0.72}, {"element": "Rh", "height_ang": -1.15, "neighbours_ang": "1 Si at 2.431, 1 Si at 2.438, 1 Si at 2.481, 1 Si at 2.486, 1 Si at 2.528, 1 Rh at 2.625, 1 Rh at 2.840, 2 Rh at 2.882", "bader_charge_e": -0.76}, {"element": "Si", "height_ang": -1.09, "neighbours_ang": "1 Rh at 2.481, 2 Rh at 2.499, 1 Rh at 2.528, 1 Si at 2.536, 1 Rh at 2.547, 1 Rh at 2.673, 3 Si at 2.887", "bader_charge_e": 0.55}, {"element": "Si", "height_ang": 1.12, "neighbours_ang": "1 Rh at 2.453, 1 Rh at 2.475, 1 Rh at 2.480, 1 Rh at 2.522, 1 Rh at 2.528, 1 Si at 2.536, 2 Si at 2.865, 1 Si at 2.874", "bader_charge_e": 0.59}, {"element": "Rh", "height_ang": 1.15, "neighbours_ang": "1 Si at 2.422, 1 Si at 2.449, 1 Si at 2.470, 1 Si at 2.480, 1 Si at 2.528, 1 Rh at 2.625, 1 Si at 2.673, 1 Rh at 2.826, 2 Rh at 2.870", "bader_charge_e": -0.79}, {"element": "Si", "height_ang": 1.86, "neighbours_ang": "1 Rh at 2.422, 1 Rh at 2.470, 1 Rh at 2.484, 1 Rh at 2.531, 1 Rh at 2.578, 1 Rh at 2.615, 2 Si at 2.865, 2 Si at 2.951, 1 Si at 2.958", "bader_charge_e": 0.73}], "cell_ang": [[4.683, 0.0, 0.0], [0.0, 4.683, 0.0], [-1.463, 0.0, 24.108]], "atoms_ang": ["Rh 3.056 0.715 0.776", "Si 3.943 3.081 0.805", "Si 0.740 0.740 1.665", "Rh 1.627 3.056 1.689", "Rh 3.968 3.968 3.118", "Si 3.081 1.602 3.145", "Si 1.602 3.943 4.003", "Rh 0.715 1.627 4.027", "Rh 3.056 0.715 5.448", "Si 3.943 3.081 5.496", "Si 0.740 0.740 6.366", "Rh 1.627 3.056 6.352", "Rh 3.968 3.968 7.745", "Si 3.081 1.602 7.869", "Si 1.602 3.943 8.686", "Rh 0.715 1.627 8.629", "Rh 1.593 0.715 10.929", "Si 2.480 3.081 10.904", "Si 3.959 0.740 11.636", "Rh 0.163 3.056 11.775", "Rh 2.505 3.968 13.190", "Si 1.618 1.602 13.212", "Si 0.138 3.943 14.049", "Rh -0.749 1.627 14.096", "Rh 1.593 0.715 15.529", "Si 2.480 3.081 15.551", "Si -0.724 0.740 16.403", "Rh 0.163 3.056 16.432", "Rh 2.505 3.968 17.863", "Si 1.618 1.602 17.888", "Si 0.138 3.943 18.748", "Rh -0.749 1.627 18.773", "Rh 1.593 0.715 20.203", "Si 2.480 3.081 20.229", "Si -0.724 0.740 21.090", "Rh 0.163 3.056 21.115", "Rh 2.505 3.968 22.544", "Si 1.618 1.602 22.570", "Si 0.138 3.943 23.432", "Rh -0.749 1.627 23.455"]}}, "free_path": {"highest_energy_mJ_per_m2": {"r2SCAN": 1474, "PBEsol": 1545, "RPBE": 1293, "LDA": 1569}, "agreement": "The methods agree on the sign. They span 276, or 19% of their mean size.", "its_share_of_the_vector": 0.25, "curve_r2SCAN": {"share_of_the_vector": [0.062, 0.125, 0.188, 0.25, 0.312, 0.375, 0.438, 0.5, 0.562, 0.625, 0.688, 0.75, 0.812, 0.875, 0.938], "energy_mJ_per_m2": [226, 759, 1282, 1474, 1350, 1129, 989, 945, 989, 1129, 1350, 1474, 1282, 759, 226], "restoring_stress_GPa": [14.4, 19.96, 13.06, -0.57, -6.64, -6.37, -3.07, 0.01, 3.07, 6.37, 6.61, 0.58, -13.05, -19.94, -14.39], "expansion_along_the_normal_ang": [0.03, 0.12, 0.32, 0.52, 0.58, 0.6, 0.6, 0.6, 0.6, 0.6, 0.58, 0.52, 0.32, 0.12, 0.03], "move_to_the_side_ang": [0.0, 0.04, 0.19, 0.5, 0.8, 1.15, 1.16, 1.16, 1.16, 1.15, 0.8, 0.5, 0.19, 0.04, 0.0], "shortest_distance_across_the_plane_ang": ["Si–Rh 2.41", "Si–Rh 2.37", "Si–Rh 2.35", "Si–Rh 2.33", "Si–Rh 2.30", "Si–Rh 2.28", "Si–Rh 2.29", "Rh–Si 2.32", "Rh–Si 2.29", "Rh–Si 2.28", "Rh–Si 2.30", "Rh–Si 2.33", "Rh–Si 2.35", "Rh–Si 2.37", "Rh–Si 2.41"]}, "at_the_highest_point_r2SCAN": {"on_the_coarser_mesh_mJ_per_m2": 1479, "nearest_inequivalent_atoms": [{"element": "Si", "height_ang": -1.82, "neighbours_ang": "2 Rh at 2.461, 1 Rh at 2.508, 2 Rh at 2.554, 1 Rh at 2.610, 1 Si at 2.832, 1 Si at 2.869, 1 Si at 2.901, 2 Si at 2.925, 1 Si at 2.951", "bader_charge_e": 0.66}, {"element": "Si", "height_ang": -1.15, "neighbours_ang": "1 Rh at 2.333, 1 Rh at 2.410, 1 Rh at 2.453, 1 Rh at 2.462, 1 Rh at 2.510, 1 Rh at 2.564, 1 Si at 2.776, 1 Si at 2.824, 1 Si at 2.832, 1 Si at 2.869", "bader_charge_e": 0.86}, {"element": "Rh", "height_ang": -1.0, "neighbours_ang": "1 Si at 2.453, 1 Si at 2.460, 1 Si at 2.508, 1 Si at 2.534, 1 Si at 2.564, 1 Rh at 2.785, 1 Rh at 2.870, 1 Rh at 2.889, 1 Si at 2.925, 1 Rh at 2.941, 1 Rh at 2.977", "bader_charge_e": -0.68}, {"element": "Si", "height_ang": 0.93, "neighbours_ang": "1 Rh at 2.482, 1 Rh at 2.497, 1 Rh at 2.528, 1 Rh at 2.537, 1 Rh at 2.544, 1 Si at 2.817, 1 Si at 2.824, 1 Si at 2.901, 1 Si at 2.909, 1 Rh at 2.925, 1 Si at 2.959", "bader_charge_e": 0.6}, {"element": "Rh", "height_ang": 1.0, "neighbours_ang": "1 Si at 2.333, 1 Si at 2.434, 2 Si at 2.482, 1 Si at 2.528, 1 Si at 2.541, 1 Rh at 2.785, 1 Rh at 2.797, 1 Rh at 2.857, 1 Rh at 2.895", "bader_charge_e": -0.92}, {"element": "Si", "height_ang": 1.74, "neighbours_ang": "1 Rh at 2.426, 1 Rh at 2.434, 1 Rh at 2.482, 1 Rh at 2.544, 1 Rh at 2.588, 1 Rh at 2.619, 1 Si at 2.817, 1 Si at 2.936, 1 Si at 2.959, 2 Si at 2.978", "bader_charge_e": 0.74}], "cell_ang": [[4.683, 0.0, 0.0], [0.0, 4.683, 0.0], [-1.171, -0.502, 23.932]], "atoms_ang": ["Rh 3.056 0.625 0.810", "Si 3.943 2.992 0.836", "Si 0.740 0.651 1.697", "Rh 1.627 2.967 1.722", "Rh 3.968 3.877 3.154", "Si 3.081 1.512 3.177", "Si 1.602 3.856 4.033", "Rh 0.715 1.533 4.057", "Rh 3.056 0.634 5.481", "Si 3.943 2.992 5.519", "Si 0.740 0.668 6.406", "Rh 1.627 2.951 6.388", "Rh 3.968 3.921 7.771", "Si 3.081 1.530 7.932", "Si 1.602 3.894 8.606", "Rh 0.715 1.612 8.757", "Rh 1.885 0.068 10.757", "Si 2.772 2.385 10.687", "Si -0.431 0.132 11.502", "Rh 0.456 2.387 11.620", "Rh 2.798 3.382 13.020", "Si 1.911 1.026 13.111", "Si 0.431 3.356 13.900", "Rh -0.456 1.033 13.961", "Rh 1.885 0.123 15.387", "Si 2.772 2.494 15.403", "Si -0.431 0.148 16.266", "Rh 0.456 2.469 16.284", "Rh 2.798 3.374 17.720", "Si 1.911 1.012 17.746", "Si 0.431 3.350 18.605", "Rh -0.456 1.034 18.627", "Rh 1.885 0.122 20.059", "Si 2.772 2.488 20.086", "Si -0.431 0.147 20.947", "Rh 0.456 2.463 20.971", "Rh 2.798 3.376 22.400", "Si 1.911 1.009 22.427", "Si 0.431 3.351 23.288", "Rh -0.456 1.035 23.312"]}}, "perfect_crystal_r2SCAN": {"space_group": "P2_13 (198)", "unstrained_cell_to_which_the_indices_refer": {"a_ang": 4.683, "b_ang": 4.683, "c_ang": 4.683, "alpha": 90.0, "beta": 90.0, "gamma": 90.0}, "bulk_modulus_at_fixed_shape_and_sites_GPa": 249, "atoms": [{"element": "Rh", "neighbours_ang": "3 Si at 2.480, 1 Si at 2.519, 3 Si at 2.528, 6 Rh at 2.891", "bader_charge_e": -0.81}, {"element": "Si", "neighbours_ang": "3 Rh at 2.480, 1 Rh at 2.519, 3 Rh at 2.528, 6 Si at 2.901", "bader_charge_e": 0.81}]}, "run_times": ["r²SCAN relaxation of the perfect crystal, in the DFT code (8 atoms): 57 s on 8 vCPUs (AMD EPYC).", "a search of paths of slip on the learned potential PET-MAD (24 atoms): 89 s on 16 vCPUs (AMD EPYC).", "r²SCAN single points of the perfect crystal, in the DFT code (40 atoms): 149 s on 8 vCPUs (AMD EPYC).", "r²SCAN relaxations and single points along a slip, in the DFT code, 24 runs (40 atoms): 187 to 347 s each on 16 vCPUs (AMD EPYC).", "PBEsol search for the perfect crystal's volume, in the DFT code (8 atoms): 14 s on 8 vCPUs (AMD EPYC).", "PBEsol single points on r²SCAN's structures, in the DFT code (40 atoms): 196 s on 16 vCPUs (AMD EPYC).", "RPBE search for the perfect crystal's volume, in the DFT code (8 atoms): 19 s on 8 vCPUs (AMD EPYC).", "RPBE single points on r²SCAN's structures, in the DFT code (40 atoms): 164 s on 16 vCPUs (AMD EPYC).", "LDA search for the perfect crystal's volume, in the DFT code (8 atoms): 15 s on 8 vCPUs (AMD EPYC).", "LDA single points on r²SCAN's structures, in the DFT code (40 atoms): 164 s on 16 vCPUs (AMD EPYC)."]}